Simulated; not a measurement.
{"material": "Pnma Sn₂S₃(101) on Fd-3m Si(110)", "family": "junctions of semiconductors and insulators", "design": {"substrate": "Si", "film": "Sn2S3", "fit": 1}, "method": "One abrupt interface between two stoichiometric slabs in vacuum, at 0 K, with the film strained to the substrate. Indices are on the axes of each space group's standard setting. Each crystal was relaxed beforehand in r²SCAN+rVV10 in VASP. The learned potential PET-MAD ranked its faces and endings, and with D3 chose the arrangement, and but for magnetic metals and some other magnets set the film's thinning and inner displacements and each slab's far face, which DFT holds as they are. r²SCAN+rVV10 in our DFT code (PAW, 480 eV, dipole correction) relaxed up to 6 Å on each side of the interface, and the same atoms of each slab alone, for up to three pairs of endings. The values are those of the pair with the highest work of separation less the cost of its two cuts, which is the potential's less what the bare slabs gain in DFT. Band edges are those of the unstrained bulk crystals in HSE06, plus any spin–orbit shift from r²SCAN in VASP, lined up by the atoms' potentials in each slab's middle, and followed to the interface along any field there.", "check_against_measurements": {"summary": "The valence offsets were compared with published measurements on 103 pairs, whatever face was measured, and the conduction offsets on 40, many of them derived from measured gaps. They were 0.91 and 0.93 eV off (root mean square). Half of the valence offsets were within 0.38 eV, but 19 missed by over 1 eV, and the worst by 3.9 eV. Sorted afterwards, those with a face that is said to be made neutral by a partly filled plane, or with a warning of a field, did no better than predicting no change, and those with a gap of over 6 eV were about 1.2 eV off. The work and the dipole are unchecked. About a fifth of the library was added after this comparison: most of its magnets, ordered alloys and semimetals, every crystal of over 24 atoms, and those with Pr, Nd or a noble gas.", "properties": {"valence offset": {"bar": "missed, with a mean error in a change of 0.92 eV, against a bar of 0.35 and 1.76 for predicting no change", "least_change_taken_as_resolved": "0.95 eV"}, "conduction offset": {"bar": "missed, with a mean error in a change of 0.70 eV, against a bar of 0.35 and 1.42 for predicting no change", "least_change_taken_as_resolved": "0.95 eV"}}}, "known_limit": "Our DFT code often warns that a k-mesh, which is shifted off Γ, lacks the crystal's symmetry. For 107 bulk crystals with that warning, the HSE06 gaps were within 0.1 eV of VASP's. Its effect on the slabs is untested.", "warnings": ["Nothing tests how far the two crystals would react in time, or whether this interface could be grown. Other faces, endings or oxygen contents can give very different values."], "caution": "Some of these results are doubtful; see the notes after them.", "substrate": {"formula": "Si", "space_group": "Fd-3m", "lattice_lengths_A": [5.431, 5.431, 5.431], "face": "(110)", "cells_in_the_ending": 1, "outer_planes_before_relaxing": "Si₂, Si₂ at 1.9 Å", "hse06_gap_eV": 1.12, "r2scan_rvv10_gap_without_spin_orbit_coupling_eV": 0.72, "spin_orbit_coupling_included": false, "bare_ionisation_energy_eV": 5.51, "bare_electron_affinity_eV": 4.39}, "film": {"formula": "Sn2S3", "space_group": "Pnma", "lattice_lengths_A": [8.954, 3.755, 14.103], "face": "(101)", "cells_in_the_ending": 1, "outer_planes_before_relaxing": "Sn, S at 1.1 Å, SnS₂ at 2.4 Å", "on_the_relaxed_bare_face": "each element's outermost atom lies at a depth of 0.0 Å for Sn and 0.9 Å for S", "note": "The lattice lengths are the unstrained crystal's, and the bare levels the strained film's.", "hse06_gap_eV": 1.22, "r2scan_rvv10_gap_without_spin_orbit_coupling_eV": 0.81, "spin_orbit_coupling_included": true, "bare_ionisation_energy_eV": 5.03, "bare_electron_affinity_eV": 3.8}, "fit": "1 cell of Sn₂S₃(101) on 3 of Si(110), with [010] along [1-10], in 62.6 Å² and 138 atoms; the film is strained by +2.3% and −2.5% in the plane and +0.0% along its normal", "values": {"valence_offset_eV": -0.48, "conduction_offset_eV": -0.38, "work_of_separation_J_per_m2": 0.59, "shortest_distance_across_A": 2.35, "interface_dipole_eV": -0.96, "alignment": "staggered (type II), with the lower conduction edge in Sn₂S₃ and the higher valence edge in Si"}, "standard_errors": {}, "definitions": {"valence_offset_eV": "The film's valence edge less the substrate's.", "conduction_offset_eV": "The film's conduction edge less the substrate's.", "work_of_separation_J_per_m2": "The energy to part the interface into two relaxed slabs, with the film still strained.", "shortest_distance_across_A": "The shortest distance between an atom of the substrate and one of the film.", "interface_dipole_eV": "How far joining raises the film's levels against the substrate's, from where a common vacuum level puts them."}, "search": ["the learned potential PET-MAD, with D3's dispersion, relaxed 32 placings, and has a work of separation of 0.63 J/m² for this one", "Si ends, before relaxing and in one cell of its face, in Si₂, Si₂ at 1.9 Å", "Sn₂S₃ ends, before relaxing and in one cell of its face, in Sn, S at 1.1 Å, SnS₂ at 2.4 Å", "the far face of Si, away from the interface, is capped with hydrogen, which the count of atoms includes"], "other_endings": [], "bonding": "shortest distance across 2.35 Å (S–Si, the film's atom first); contacts within 1.17 times their covalent radii and 0.7 Å of both atoms' shortest: S–Si 1.6 per nm² at 2.35 Å, Sn–Si 4.8 per nm² at 2.68–2.90 Å", "structure": {"cell_A": [[3.84, 0.0, 0.0], [0.0, 16.293, 0.0], [0.0, 0.0, 61.44]], "symbols": "Si Si Si Si Si Si Si Si Si Si Si Si Si Si Si Si Si Si Si Si Si Si Si Si H H Si Si Si Si Si Si Si Si Si Si Si Si Si Si Si Si Si Si Si Si Si Si Si Si H H Si Si Si Si Si Si Si Si Si Si Si Si Si Si Si Si Si Si Si Si Si Si Si Si H H Sn S S S Sn Sn S Sn S S S S Sn S Sn Sn S S Sn S S Sn S S Sn Sn S Sn S S S S Sn S Sn Sn S S Sn S S Sn S S Sn Sn S Sn S S S S Sn S Sn Sn S S S Sn", "substrate_atoms": 78, "positions_from_the_learned_potential_A": [[0.01, 1.35, 7.93], [1.93, 0.02, 7.92], [1.93, 4.08, 9.82], [0.01, 2.72, 9.83], [0.0, 1.36, 11.74], [1.92, 0.0, 11.74], [1.92, 4.07, 13.65], [0.0, 2.72, 13.65], [0.0, 1.36, 15.57], [1.92, 0.0, 15.57], [1.92, 4.07, 17.49], [0.0, 2.72, 17.49], [0.0, 1.36, 19.41], [1.92, 0.0, 19.41], [1.92, 4.07, 21.33], [0.0, 2.72, 21.33], [0.0, 1.36, 23.25], [1.92, 0.0, 23.25], [1.92, 4.0, 25.1], [3.84, 2.64, 25.22], [3.83, 1.32, 27.21], [1.91, 16.24, 27.29], [1.91, 4.09, 28.68], [3.83, 2.78, 29.08], [0.01, 2.22, 6.71], [1.93, 15.44, 6.71], [0.01, 6.79, 7.93], [1.93, 5.45, 7.92], [1.93, 9.51, 9.82], [0.01, 8.15, 9.83], [0.0, 6.79, 11.74], [1.92, 5.44, 11.74], [1.92, 9.5, 13.65], [0.0, 8.15, 13.65], [0.0, 6.79, 15.57], [1.92, 5.43, 15.57], [1.92, 9.5, 17.49], [0.0, 8.15, 17.49], [0.0, 6.79, 19.41], [1.92, 5.43, 19.41], [1.92, 9.5, 21.33], [0.0, 8.15, 21.33], [0.0, 6.79, 23.25], [1.92, 5.43, 23.25], [1.92, 9.54, 25.17], [3.83, 8.21, 25.12], [3.83, 6.81, 26.98], [1.91, 5.48, 26.86], [1.91, 9.24, 28.72], [3.82, 7.96, 29.05], [0.01, 7.65, 6.71], [1.93, 4.58, 6.71], [0.01, 12.22, 7.93], [1.93, 10.88, 7.92], [1.93, 14.94, 9.82], [0.01, 13.59, 9.83], [0.0, 12.22, 11.74], [1.92, 10.87, 11.74], [1.92, 14.94, 13.65], [0.0, 13.58, 13.65], [0.0, 12.22, 15.57], [1.92, 10.86, 15.57], [1.92, 14.94, 17.49], [0.0, 13.58, 17.49], [0.0, 12.22, 19.41], [1.92, 10.86, 19.41], [1.92, 14.94, 21.33], [0.0, 13.58, 21.33], [0.0, 12.22, 23.25], [1.92, 10.86, 23.25], [1.92, 14.96, 25.26], [3.84, 13.58, 25.19], [3.83, 12.25, 27.15], [1.91, 10.9, 27.1], [1.91, 14.77, 29.26], [3.83, 13.48, 29.13], [0.01, 13.09, 6.71], [1.93, 10.01, 6.71], [0.01, 12.94, 54.73], [1.93, 14.44, 53.8], [0.01, 3.86, 52.6], [0.01, 11.69, 52.47], [0.01, 1.22, 52.37], [1.93, 13.2, 51.55], [1.92, 6.56, 50.92], [1.93, 4.05, 50.88], [0.0, 14.76, 50.68], [1.93, 1.52, 50.62], [0.0, 9.2, 49.35], [1.92, 12.13, 49.28], [0.01, 6.71, 49.14], [0.0, 4.16, 49.07], [0.0, 13.68, 48.36], [1.92, 9.57, 47.59], [1.92, 15.15, 47.48], [1.92, 6.86, 47.39], [3.84, 1.57, 47.35], [0.01, 12.39, 46.22], [1.92, 2.99, 46.2], [1.92, 13.81, 45.08], [0.0, 8.52, 45.03], [0.0, 0.23, 44.94], [0.0, 5.82, 44.83], [1.92, 1.7, 44.06], [1.92, 11.2, 43.36], [1.92, 8.67, 43.3], [0.0, 3.21, 43.09], [1.92, 6.2, 43.03], [0.0, 13.85, 41.83], [1.92, 0.55, 41.77], [0.0, 11.38, 41.56], [0.0, 8.85, 41.5], [3.84, 2.06, 40.81], [1.92, 14.25, 40.03], [1.92, 3.54, 39.92], [1.92, 11.54, 39.84], [3.84, 6.25, 39.79], [0.01, 0.78, 38.66], [1.92, 7.67, 38.64], [1.92, 2.19, 37.52], [0.0, 13.2, 37.47], [0.0, 4.91, 37.39], [0.0, 10.5, 37.28], [1.92, 6.37, 36.55], [1.91, 15.82, 35.24], [1.92, 13.27, 35.67], [0.0, 7.87, 35.54], [1.92, 10.82, 35.48], [3.84, 1.78, 33.19], [1.93, 4.97, 34.49], [3.83, 15.64, 33.5], [3.84, 13.21, 33.75], [0.01, 6.42, 33.51], [1.91, 2.04, 31.32], [1.93, 7.79, 32.34], [1.92, 15.7, 31.29], [0.02, 4.82, 31.62], [1.97, 6.14, 30.41]], "relaxed_positions_A": [[0.01, 1.35, 7.93], [1.93, 0.02, 7.92], [1.93, 4.08, 9.82], [0.01, 2.72, 9.83], [0.0, 1.36, 11.74], [1.92, 0.0, 11.74], [1.92, 4.07, 13.65], [0.0, 2.72, 13.65], [0.0, 1.36, 15.57], [1.92, 0.0, 15.57], [1.92, 4.07, 17.49], [0.0, 2.72, 17.49], [0.0, 1.36, 19.41], [1.92, 0.0, 19.41], [1.92, 4.07, 21.33], [0.0, 2.72, 21.33], [0.0, 1.36, 23.25], [1.92, 0.0, 23.25], [1.92, 4.0, 25.11], [3.84, 2.63, 25.24], [3.84, 1.26, 27.23], [1.92, 16.17, 27.32], [1.92, 4.13, 28.7], [3.84, 2.82, 29.0], [0.01, 2.22, 6.71], [1.93, 15.44, 6.71], [0.01, 6.79, 7.93], [1.93, 5.45, 7.92], [1.93, 9.51, 9.82], [0.01, 8.15, 9.83], [0.0, 6.79, 11.74], [1.92, 5.44, 11.74], [1.92, 9.5, 13.65], [0.0, 8.15, 13.65], [0.0, 6.79, 15.57], [1.92, 5.43, 15.57], [1.92, 9.5, 17.49], [0.0, 8.15, 17.49], [0.0, 6.79, 19.41], [1.92, 5.43, 19.41], [1.92, 9.5, 21.33], [0.0, 8.15, 21.33], [0.0, 6.79, 23.25], [1.92, 5.43, 23.25], [1.92, 9.54, 25.16], [3.84, 8.2, 25.13], [3.84, 6.87, 27.03], [1.92, 5.52, 26.87], [1.92, 9.44, 28.95], [3.84, 8.05, 29.11], [0.01, 7.65, 6.71], [1.93, 4.58, 6.71], [0.01, 12.22, 7.93], [1.93, 10.88, 7.92], [1.93, 14.94, 9.82], [0.01, 13.59, 9.83], [0.0, 12.22, 11.74], [1.92, 10.87, 11.74], [1.92, 14.94, 13.65], [0.0, 13.58, 13.65], [0.0, 12.22, 15.57], [1.92, 10.86, 15.57], [1.92, 14.94, 17.49], [0.0, 13.58, 17.49], [0.0, 12.22, 19.41], [1.92, 10.86, 19.41], [1.92, 14.94, 21.33], [0.0, 13.58, 21.33], [0.0, 12.22, 23.25], [1.92, 10.86, 23.25], [1.92, 14.94, 25.24], [3.84, 13.57, 25.2], [3.84, 12.24, 27.15], [1.92, 10.88, 27.09], [1.92, 14.56, 29.18], [3.84, 13.2, 29.3], [0.01, 13.09, 6.71], [1.93, 10.01, 6.71], [0.01, 13.0, 54.71], [1.93, 14.49, 53.78], [0.0, 3.91, 52.58], [0.0, 11.74, 52.45], [0.0, 1.28, 52.35], [1.92, 13.25, 51.53], [1.92, 6.61, 50.9], [1.93, 4.1, 50.86], [-0.0, 14.81, 50.66], [1.92, 1.57, 50.6], [-0.0, 9.25, 49.33], [1.92, 12.18, 49.26], [0.0, 6.77, 49.12], [0.0, 4.21, 49.05], [-0.0, 13.73, 48.33], [1.92, 9.62, 47.57], [1.92, 15.2, 47.46], [1.92, 6.91, 47.37], [3.84, 1.62, 47.33], [0.0, 12.44, 46.2], [1.92, 3.04, 46.18], [1.92, 13.86, 45.05], [0.0, 8.57, 45.01], [0.0, 0.28, 44.92], [0.0, 5.87, 44.81], [1.92, 1.75, 44.03], [1.92, 11.25, 43.34], [1.92, 8.72, 43.28], [0.0, 3.26, 43.07], [1.92, 6.25, 43.01], [0.0, 13.9, 41.81], [1.92, 0.6, 41.75], [0.0, 11.43, 41.54], [0.0, 8.9, 41.48], [3.84, 2.12, 40.79], [1.92, 14.3, 40.01], [1.92, 3.59, 39.9], [1.92, 11.59, 39.81], [3.84, 6.3, 39.77], [0.0, 0.83, 38.64], [1.92, 7.72, 38.62], [1.92, 2.25, 37.5], [0.0, 13.25, 37.45], [0.0, 4.96, 37.36], [0.0, 10.55, 37.26], [1.92, 6.43, 36.52], [1.92, 15.85, 35.12], [1.92, 13.32, 35.63], [0.0, 7.95, 35.57], [1.92, 10.86, 35.47], [3.84, 1.8, 33.09], [1.92, 5.09, 34.45], [3.84, 15.64, 33.35], [3.84, 13.22, 33.74], [0.0, 6.58, 33.44], [1.92, 1.93, 31.19], [1.92, 7.95, 32.38], [1.92, 15.59, 31.3], [0.0, 4.92, 31.61], [1.92, 6.25, 30.34]], "largest_force_eV_per_A": 0.016}, "notes_on_the_results": {"warnings": ["Alone, the slab of Si has states deep in its gap, as a face that isn't fully reconstructed does. Its bare levels, the dipole and the work may therefore be far from a real surface's, and so may the line-up where the crystals hardly bond.", "The joined cell has next to no gap in r²SCAN, so the offsets depend on how the states there are filled.", "The joined cell has rearranged, moving an atom of Sn in Sn₂S₃ by 1.5 Å, and another search could end elsewhere."]}, "run_times": ["structure search with the learned potential PET-MAD and D3 (138 atoms): 298 s on 16 vCPUs (Intel Xeon).", "r²SCAN+rVV10 potentials and edges of a bulk crystal in our DFT code, 2 runs (2 to 20 atoms): 5 to 20 s each on 16 vCPUs (AMD EPYC, Intel Xeon).", "HSE06 band edges of a bulk crystal in our DFT code (2 atoms): 6 s on 16 vCPUs (Intel Xeon).", "HSE06 band edges of a bulk crystal in our DFT code (20 atoms): 7 s on 60 vCPUs (AMD EPYC).", "r²SCAN+rVV10 relaxation of a slab in our DFT code, 3 runs (60 to 138 atoms): 72 to 508 s each on 16 vCPUs (AMD EPYC).", "r²SCAN+rVV10 single point of a slab in our DFT code, 3 runs (60 to 138 atoms): 29 to 262 s each on 16 vCPUs (AMD EPYC, Intel Xeon)."]}